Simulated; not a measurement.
{"material": "Pmmn Cu₃Sn(100) on Fm-3m Ba₂MgWO₆(111)", "family": "metals on semiconductors and insulators", "design": {"substrate": "Ba2MgWO6", "film": "Cu3Sn", "fit": 1}, "method": "One abrupt interface between two stoichiometric slabs in vacuum, at 0 K, with the film strained to the substrate. Indices are on the axes of each space group's standard setting. Each crystal was relaxed beforehand in r²SCAN+rVV10 in VASP. The learned potential PET-MAD ranked its faces and endings, and with D3 chose the arrangement, and but for magnetic metals and some other magnets set the film's thinning and inner displacements and each slab's far face, which DFT holds as they are. r²SCAN+rVV10 in our DFT code (PAW, 480 eV, dipole correction) relaxed up to 6 Å on each side of the interface, and the same atoms of each slab alone, for up to three pairs of endings. The values are those of the pair with the highest work of separation less the cost of its two cuts, which is the potential's less what the bare slabs gain in DFT. Band edges are those of the unstrained bulk crystals in HSE06, plus any spin–orbit shift from r²SCAN in VASP, lined up by the atoms' potentials in each slab's middle, and followed to the interface along any field there.", "check_against_measurements": {"summary": "The barriers were compared with published measurements on 249 pairs, whatever face was measured and with a pair's two barriers related by its measured gap, and were 0.45 eV off for electrons and 0.53 for holes (root mean square), with the largest misses on wide gaps. Their differences between two substrates under one metal beat predicting none, though for electrons only narrowly without the gaps of over 5 eV, but those between two metals on one substrate didn't: they were 0.44 eV off against 0.38, though 70% of those measured at 0.2 eV or more had the right sign. The works were compared with those of 62 pairs, mostly from liquid drops on ceramics or glass and then raised by 28% (the median by which the solid metals' calculated surface energies exceed their liquids' measured surface tensions), and were 0.76 J/m² too high on average, most of all on nitrides, SiC and diamond, and their differences were worse than predicting none (1.04 against 0.54 J/m²). The dipole is unchecked. Where two metals' barriers were calculated to differ by 0.65 eV or more, the measured difference was typically a third of that, so a ranking of metals is the calculation's, and may not hold in real contacts. The 25 electron barriers that were calculated at 0.6 eV or less, with 1.5 eV or more for holes, were 0.5 eV too low on average. About a fifth of the library was added after this comparison: most of its magnets, ordered alloys and semimetals, every crystal of over 24 atoms, and those with Pr, Nd or a noble gas. Eleven electron barriers with those metals, seven of them Cr's, were then 0.77 eV off, or 0.43 without Cr on BN, which was 2.2 eV too low. Three more were stopped unfinished.", "properties": {"electron barrier": {"bar": "missed, with an error in a change of substrate of 0.63 eV, against a bar of 0.40 and 1.31 for predicting no change", "least_change_taken_as_resolved": "0.65 eV"}, "hole barrier": {"bar": "missed, with an error in a change of substrate of 0.80 eV, against a bar of 0.40 and 1.71 for predicting no change", "least_change_taken_as_resolved": "0.8 eV"}}, "failed": {"a barrier's change between two metals on one substrate": "an error of 0.44 eV, against a bar of 0.40 and 0.38 for predicting no change", "work of separation": "an error in a change of 1.04 J/m², against a bar of 0.45 and 0.54 for predicting no change"}}, "known_limit": "Against measurements of liquid metals on crystals with a gap, this method's works of separation did worse than predicting no change. They are those of ideal, clean faces, and can be many times the measured ones, above all on diamond, SiC and nitrides. Our DFT code often warns that a k-mesh, which is shifted off Γ, lacks the crystal's symmetry. For 107 bulk crystals with that warning, the HSE06 gaps were within 0.1 eV of VASP's. Its effect on the slabs is untested.", "warnings": ["Nothing tests how far the two crystals would react in time, or whether this interface could be grown. Other faces, endings or oxygen contents can give very different values."], "caution": "Some of these results are doubtful; see the notes after them.", "substrate": {"formula": "Ba2MgWO6", "space_group": "Fm-3m", "lattice_lengths_A": [8.076, 8.076, 8.076], "face": "(111)", "cells_in_the_ending": 2, "outer_planes_before_relaxing": "Mg, Ba₂O₆ at 1.2 Å, W₂ at 2.3 Å", "on_the_relaxed_bare_face": "each element's outermost atom lies at a depth of 0.0 Å for Mg, 0.6 Å for O, 0.7 Å for Ba and 1.8 Å for W", "hse06_gap_eV": 4.29, "r2scan_rvv10_gap_without_spin_orbit_coupling_eV": 3.31, "spin_orbit_coupling_included": true, "bare_ionisation_energy_eV": 5.01, "bare_electron_affinity_eV": 0.72}, "film": {"formula": "Cu3Sn", "space_group": "Pmmn", "lattice_lengths_A": [4.282, 5.459, 4.757], "face": "(100)", "cells_in_the_ending": 1, "outer_planes_before_relaxing": "Cu₃Sn, Cu₃Sn at 2.1 Å", "on_the_relaxed_bare_face": "each element's outermost atom lies at a depth of 0.0 Å for Sn and 0.3 Å for Cu", "note": "The lattice lengths are the unstrained crystal's, and the bare levels the strained film's.", "bare_work_function_eV": 4.68}, "fit": "2 cells of Cu₃Sn(100) on 2 of Ba₂MgWO₆(111), with [010] along [1-10], in 56.5 Å² and 128 atoms; the film is strained by +4.6% and +4.0% in the plane and −3.5% along its normal", "values": {"electron_barrier_eV": 1.16, "hole_barrier_eV": 3.12, "work_of_separation_J_per_m2": 0.83, "shortest_distance_across_A": 2.05, "interface_dipole_eV": 2.79}, "standard_errors": {}, "definitions": {"electron_barrier_eV": "The substrate's conduction edge less the Fermi level.", "hole_barrier_eV": "The Fermi level less the substrate's valence edge.", "work_of_separation_J_per_m2": "The energy to part the interface into two relaxed slabs, with the film still strained.", "shortest_distance_across_A": "The shortest distance between an atom of the substrate and one of the film.", "interface_dipole_eV": "How far joining raises the film's levels against the substrate's, from where a common vacuum level puts them."}, "search": ["the learned potential PET-MAD, with D3's dispersion, relaxed 32 placings, and has a work of separation of 0.98 J/m² for this one", "Ba₂MgWO₆(111) is made neutral by a partly filled outer plane, and ends, before relaxing and in 2 cells of its face, in Mg, Ba₂O₆ at 1.2 Å, W₂ at 2.3 Å", "Cu₃Sn ends, before relaxing and in one cell of its face, in Cu₃Sn, Cu₃Sn at 2.1 Å"], "other_endings": [], "bonding": "shortest distance across 2.05 Å (Cu–O, the film's atom first); contacts within 1.17 times their covalent radii and 0.7 Å of both atoms' shortest: Cu–O 3.5 per nm² at 2.05 Å, Sn–O 1.8 per nm² at 2.29 Å, Cu–Mg 7.1 per nm² at 2.64–3.03 Å, Cu–Ba 1.8 per nm² at 3.12 Å, Sn–Ba 1.8 per nm² at 3.23 Å", "structure": {"cell_A": [[-2.855, 4.945, 0.0], [-8.566, -4.945, 0.0], [0.0, 0.0, 43.2]], "symbols": "Mg Ba Ba O O O O O O W W O O O O O O Ba Ba Mg Mg Ba Ba O O O O O O W W O O O O O O Ba Ba Mg Mg Ba Ba O O O O O O W W O O O O O O Ba Ba Mg Mg Ba Ba O O O O O O W W O O O O O O Ba Ba Mg Cu Cu Cu Sn Cu Cu Cu Sn Cu Cu Cu Sn Cu Cu Cu Sn Cu Cu Cu Sn Cu Cu Cu Sn Cu Cu Cu Sn Cu Cu Cu Sn Cu Cu Cu Sn Cu Cu Cu Sn Cu Cu Cu Sn Cu Cu Cu Sn", "substrate_atoms": 80, "positions_from_the_learned_potential_A": [[-2.86, -1.65, 6.56], [-11.29, 0.07, 7.21], [-5.85, -0.08, 7.33], [-7.06, -2.51, 7.34], [-8.56, 0.09, 7.34], [-7.22, 2.43, 7.18], [-4.2, 2.42, 7.13], [-2.86, 0.1, 7.12], [-1.51, 2.43, 7.28], [-8.6, 1.63, 8.34], [-2.82, 1.67, 8.29], [-7.16, 0.88, 9.49], [-5.67, -1.7, 9.49], [-9.94, 0.85, 9.5], [-1.5, 0.82, 9.42], [-2.89, 3.23, 9.43], [-4.24, 0.85, 9.41], [-5.73, 3.28, 9.64], [-8.56, -1.64, 9.49], [-11.42, 0.0, 10.69], [-5.71, -0.0, 10.68], [-8.57, 1.65, 11.87], [-2.86, 1.65, 11.87], [-4.22, -0.86, 11.92], [-5.71, 1.72, 11.92], [-1.49, -0.86, 11.92], [-9.93, -0.86, 11.92], [-8.57, -3.22, 11.92], [-7.2, -0.86, 11.92], [-2.86, -1.65, 13.03], [-8.57, -1.65, 13.03], [-4.35, 2.51, 14.15], [-2.86, -0.07, 14.15], [-4.22, -2.44, 14.15], [-7.2, -2.44, 14.15], [-8.57, -0.07, 14.15], [-9.93, -2.44, 14.15], [-11.42, -0.0, 14.2], [-5.71, -0.0, 14.2], [-5.71, -3.3, 15.36], [-2.86, 1.65, 15.36], [-2.86, -1.65, 16.53], [-8.57, -1.65, 16.53], [-1.36, 0.79, 16.58], [-2.86, 3.37, 16.58], [-7.2, -4.16, 16.58], [-7.08, 0.79, 16.58], [-5.71, -1.58, 16.58], [-4.35, 0.79, 16.58], [-11.42, -0.0, 17.7], [-5.71, -0.0, 17.7], [-10.06, -0.79, 18.81], [-8.57, -3.37, 18.81], [-1.36, -0.79, 18.81], [-4.35, -0.79, 18.81], [-5.71, 1.58, 18.81], [-7.08, -0.79, 18.81], [-5.71, -3.3, 18.86], [-2.86, 1.65, 18.86], [-2.84, -1.64, 20.0], [-8.58, -1.65, 20.01], [-0.01, -0.0, 21.27], [-5.7, 0.01, 21.09], [-7.12, -2.54, 21.25], [-8.62, 0.05, 21.25], [-4.35, -2.51, 21.16], [-4.2, 2.47, 21.3], [-2.82, 0.08, 21.3], [-1.48, 2.44, 21.36], [-5.7, -3.29, 22.33], [-2.86, 1.65, 22.47], [-7.14, 0.87, 23.33], [-5.67, -1.68, 23.34], [-6.95, -4.01, 23.59], [-1.57, 0.87, 23.64], [-2.89, 3.15, 23.65], [-4.28, 0.83, 23.44], [-2.85, -1.64, 23.33], [-8.63, -1.68, 23.48], [-5.77, -0.03, 24.33], [-2.89, 4.92, 36.28], [-2.56, 0.37, 36.34], [-3.82, 2.54, 36.34], [-9.64, -2.26, 36.64], [-3.93, 1.03, 34.32], [-1.2, 1.06, 34.35], [-2.54, 3.38, 34.35], [-2.58, -1.49, 34.42], [-8.48, -4.9, 32.35], [-2.53, 0.24, 32.33], [-3.91, 2.63, 32.33], [-9.67, -2.28, 32.25], [-3.62, 1.21, 30.26], [-1.06, 0.99, 30.15], [-2.53, 3.54, 30.15], [-2.5, -1.44, 30.2], [-8.45, -4.88, 27.71], [-2.4, 0.45, 28.15], [-3.66, 2.64, 28.16], [-9.59, -2.24, 27.78], [-4.09, 0.93, 26.28], [-1.49, 0.76, 25.68], [-2.95, 3.27, 25.69], [-5.51, 3.41, 26.54], [-7.18, 2.45, 36.28], [-6.85, -2.1, 36.34], [-8.1, 0.07, 36.34], [-5.35, 0.21, 36.64], [-8.21, -1.44, 34.32], [-5.48, -1.42, 34.35], [-6.82, 0.91, 34.35], [-6.87, -3.96, 34.42], [-4.2, -2.42, 32.35], [-6.82, -2.23, 32.33], [-8.2, 0.16, 32.33], [-5.38, 0.19, 32.25], [-8.18, -1.43, 30.22], [-5.53, -1.63, 30.35], [-7.03, 0.98, 30.35], [-9.8, 0.93, 30.3], [-4.27, -2.47, 28.46], [-6.84, -2.36, 28.29], [-8.33, 0.21, 28.29], [-5.39, 0.18, 28.45], [-7.65, -1.12, 26.36], [-5.28, -1.56, 26.41], [-6.85, 1.14, 26.41], [-6.72, -3.87, 25.85]], "relaxed_positions_A": [[-2.86, -1.65, 6.56], [-11.29, 0.07, 7.21], [-5.85, -0.08, 7.33], [-7.06, -2.51, 7.34], [-8.56, 0.09, 7.34], [-7.22, 2.43, 7.18], [-4.2, 2.42, 7.13], [-2.86, 0.1, 7.12], [-1.51, 2.43, 7.28], [-8.6, 1.63, 8.34], [-2.82, 1.67, 8.29], [-7.16, 0.88, 9.49], [-5.67, -1.7, 9.49], [-9.94, 0.85, 9.5], [-1.5, 0.82, 9.42], [-2.89, 3.23, 9.43], [-4.24, 0.85, 9.41], [-5.73, 3.28, 9.64], [-8.56, -1.64, 9.49], [-11.42, 0.0, 10.69], [-5.71, -0.0, 10.68], [-8.57, 1.65, 11.87], [-2.86, 1.65, 11.87], [-4.22, -0.86, 11.92], [-5.71, 1.72, 11.92], [-1.49, -0.86, 11.92], [-9.93, -0.86, 11.92], [-8.57, -3.22, 11.92], [-7.2, -0.86, 11.92], [-2.86, -1.65, 13.03], [-8.57, -1.65, 13.03], [-4.35, 2.51, 14.15], [-2.86, -0.07, 14.15], [-4.22, -2.44, 14.15], [-7.2, -2.44, 14.15], [-8.57, -0.07, 14.15], [-9.93, -2.44, 14.15], [-11.42, 0.0, 14.2], [-5.71, 0.0, 14.2], [-5.71, -3.3, 15.36], [-2.86, 1.65, 15.36], [-2.86, -1.65, 16.53], [-8.57, -1.65, 16.53], [-1.36, 0.79, 16.58], [-2.86, 3.37, 16.58], [-7.2, -4.16, 16.58], [-7.08, 0.79, 16.58], [-5.71, -1.58, 16.58], [-4.35, 0.79, 16.58], [-11.42, 0.0, 17.7], [-5.71, 0.0, 17.7], [-10.06, -0.79, 18.81], [-8.57, -3.37, 18.81], [-1.36, -0.79, 18.81], [-4.35, -0.79, 18.81], [-5.71, 1.58, 18.81], [-7.08, -0.79, 18.81], [-5.71, -3.3, 18.86], [-2.86, 1.65, 18.86], [-2.83, -1.64, 20.01], [-8.58, -1.66, 20.03], [-0.0, -0.0, 21.29], [-5.7, 0.0, 21.1], [-7.11, -2.55, 21.25], [-8.62, 0.06, 21.25], [-4.35, -2.51, 21.16], [-4.18, 2.48, 21.28], [-2.8, 0.08, 21.28], [-1.48, 2.44, 21.35], [-5.69, -3.29, 22.35], [-2.86, 1.65, 22.47], [-7.14, 0.87, 23.33], [-5.67, -1.67, 23.33], [-6.95, -4.01, 23.61], [-1.58, 0.87, 23.66], [-2.89, 3.14, 23.66], [-4.29, 0.82, 23.39], [-2.84, -1.64, 23.31], [-8.63, -1.69, 23.47], [-5.75, -0.02, 24.35], [-2.91, 4.91, 36.31], [-2.58, 0.36, 36.37], [-3.84, 2.53, 36.37], [-9.65, -2.27, 36.68], [-3.94, 1.02, 34.36], [-1.22, 1.05, 34.39], [-2.56, 3.37, 34.39], [-2.6, -1.5, 34.46], [-8.5, -4.91, 32.39], [-2.55, 0.23, 32.36], [-3.93, 2.62, 32.36], [-9.68, -2.29, 32.29], [-3.63, 1.2, 30.29], [-1.09, 0.99, 30.18], [-2.54, 3.51, 30.18], [-2.5, -1.44, 30.25], [-8.5, -4.9, 27.78], [-2.43, 0.43, 28.18], [-3.7, 2.63, 28.18], [-9.63, -2.26, 27.82], [-4.14, 0.91, 26.35], [-1.56, 0.77, 25.7], [-2.97, 3.21, 25.7], [-5.54, 3.4, 26.54], [-7.19, 2.44, 36.31], [-6.86, -2.11, 36.37], [-8.12, 0.06, 36.37], [-5.37, 0.2, 36.68], [-8.23, -1.45, 34.36], [-5.5, -1.43, 34.39], [-6.84, 0.9, 34.39], [-6.88, -3.97, 34.46], [-4.22, -2.43, 32.39], [-6.83, -2.24, 32.36], [-8.21, 0.15, 32.36], [-5.4, 0.18, 32.29], [-8.2, -1.44, 30.27], [-5.55, -1.67, 30.41], [-7.07, 0.97, 30.41], [-9.85, 0.91, 30.32], [-4.26, -2.46, 28.5], [-6.83, -2.35, 28.34], [-8.3, 0.21, 28.34], [-5.42, 0.17, 28.52], [-7.69, -1.14, 26.4], [-5.32, -1.56, 26.45], [-6.86, 1.12, 26.45], [-6.74, -3.89, 25.89]], "largest_force_eV_per_A": 0.053}, "notes_on_the_results": {"warnings": ["Ba₂MgWO₆'s bare levels, and so the dipole, are those of its partly filled plane, and may be far from a real surface's. So may the line-up, where the crystals hardly bond."]}, "run_times": ["structure search with the learned potential PET-MAD and D3 (128 atoms): 330 s on 16 vCPUs (Intel Xeon).", "r²SCAN+rVV10 potentials and edges of a bulk crystal in our DFT code (10 atoms): 14 s on 16 vCPUs (AMD EPYC).", "HSE06 band edges of a bulk crystal in our DFT code (10 atoms): 14 s on 16 vCPUs (AMD EPYC).", "r²SCAN+rVV10 relaxation of a slab in our DFT code, 3 runs (48 to 128 atoms): 102 to 1,832 s each on 16 vCPUs (Intel Xeon).", "r²SCAN+rVV10 single point of a slab in our DFT code, 3 runs (48 to 128 atoms): 98 to 527 s each on 16 vCPUs (Intel Xeon)."]}